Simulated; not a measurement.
{"formula": "ZrNiGe", "space_group": "F-43m", "property": "elastic stiffness", "method": {"name": "r²SCAN, from the stresses under strains of about 1% with the atoms relaxed, at 0 K", "program": "dft", "known_error": "In our tests of r²SCAN on semiconductors and insulators without moments, the bulk modulus was typically 6% from the measured one (167 crystals), and the shear modulus 4%, mostly too high (57)."}, "notes": ["The constants are the independent ones, in Voigt's notation.", "The first three moduli are a polycrystal's, as Hill's means of Reuss's and Voigt's bounds, and they give the sound speeds and the Debye temperature. The hydrostatic bulk modulus is a single crystal's, in the limit of zero pressure. The minimum conductivity is Cahill's estimate of what vibrations alone would carry in the same solid fully disordered, at high temperature, and isn't the crystal's.", "An elastically stable crystal can still have unstable vibrations.", "The remaining notes are on the crystal's structure and ground state.", "In an intermetallic compound, boride, carbide or silicide of a transition metal, the gap in r²SCAN can be too wide as well as too narrow."], "values": {"bulk_modulus_GPa": 150, "shear_modulus_GPa": 88.2, "young_modulus_GPa": 221, "poisson_ratio": 0.25, "elastically_stable": true, "elastic_constants_GPa": {"C11": 269, "C12": 90.0, "C44": 87.4}, "density_g_per_cm3": 7.36, "hydrostatic_bulk_modulus_GPa": 150, "bulk_modulus_bounds_GPa": [150, 150], "shear_modulus_bounds_GPa": [88.2, 88.2], "universal_anisotropy_index": 0.0, "bulk_over_shear_modulus": 1.7, "young_moduli_along_x_y_z_GPa": [224, 224, 224], "linear_compressibilities_along_x_y_z_per_TPa": [2.23, 2.23, 2.23], "longitudinal_sound_speed_km_per_s": 6.03, "transverse_sound_speed_km_per_s": 3.46, "mean_sound_speed_km_per_s": 3.85, "debye_temperature_K": 448, "minimum_lattice_thermal_conductivity_W_per_m_K": 1.1}, "structure": {"cell": {"a": 5.856}, "sites": [["Zr", "4a", 0, 0, 0], ["Ni", "4c", 0.25, 0.25, 0.25], ["Ge", "4b", 0.5, 0.5, 0.5]], "relaxed_in": "r²SCAN", "starting_structure": "a guess, made by putting other elements into another crystal's structure, and relaxing or resizing it with learned potentials"}, "ground_state": {"method": "r²SCAN", "program": "dft", "energy_above_hull_meV_per_atom": 0, "magnetic_order": "none"}, "run_times": {"this_property": ["r²SCAN relaxation in a fixed cell for the elastic constants, 2 runs (3 atoms, 1,024 k-points): 18 s (3 steps) and 18 s (4 steps) on 4 vCPUs (AMD EPYC)."]}}